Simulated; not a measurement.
{"series": "Local modes of O_i in crystalline InGaZnO₄, with Ga and Zn ordered in rows, by charge", "what_changes": "the charge", "about": "These values are gathered from the members' own records, and the series may have further members that aren't given here. A pair of members is compared in the methods that have both. The methods disagree on it if two put it in opposite orders, each by more than any stated margin, and it's otherwise too close to tell if one is within that margin. Signs are counted likewise. A percentage is null where the mean size is within the margin. Agreement between methods doesn't show that they're right.", "quantities": [{"quantity": "the harmonic wavenumber of the highest local vibrational mode of the defect's light atoms and their neighbours, in cm⁻¹", "methods_and_checks": ["Plane-wave PAW DFT in VASP, by finite displacements, in cells of 64 to 224 sites. Each method relaxes the defect itself, on one fixed lattice. A mode counts as local only outside the host's phonon bands, so a defect with none may still vibrate faster than one whose mode lies in a gap between them. Another method's value is for the mode that is highest in r²SCAN, though it may not be that method's own highest. It's r²SCAN's value times their ratio, which may be from a smaller cell or fewer k-points. A small v is a vacancy. For modes of heavier atoms, r²SCAN passed a check against 45 measured lines in semiconductors, with none in an oxide. It found no mode for one. Its harmonic values of the rest were 2.0% off on average and 9% at worst, and its changes between defects in one host were 8% off, with the right sign in 269 of the 270 that were over 3%. HSE06 was about 2% off, and PBEsol and RPBE 3 to 4% too low."], "members": [{"member": "-2", "note": "In r²SCAN no such mode was found. The defect has another mode, which lies higher and above the bands, but has no value here. It's sensitive to the cell's size."}, {"member": "0", "note": "In r²SCAN it lies 42% above the host's phonon bands. The light atom with the largest share is O (46%), which is nearest to O at 1.45 Å and Ga at 1.89 Å.", "r²SCAN": 993.0, "HSE06": 1081.0, "PBEsol": 976.0, "RPBE": 957.0}, {"member": "+1", "note": "In r²SCAN it lies 53% above the host's phonon bands. The light atom with the largest share is O (49%), which is nearest to O at 1.34 Å and In at 2.23 Å. A small gap between its levels may soften it.", "r²SCAN": 1070.0, "HSE06": 1318.0, "RPBE": 935.0}], "agreement": {"margin": 10.0, "all methods": {"on_each_member's_sign": {"agree": 2, "disagree": 0}, "on_each_pair's_order": {"agree": 0, "disagree": 1}}, "HSE06 against r²SCAN": {"on_each_member's_sign": {"agree": 2, "disagree": 0}, "on_each_pair's_order": {"agree": 1, "disagree": 0}, "mean_difference": 168.0, "mean_absolute_difference_as_percent_of_the_mean_size": 16.3, "mean_absolute_difference_in_changes_between_members_as_percent_of_their_mean_size": 207.8}, "RPBE against r²SCAN": {"on_each_member's_sign": {"agree": 2, "disagree": 0}, "on_each_pair's_order": {"agree": 0, "disagree": 1}, "mean_difference": -85.5, "mean_absolute_difference_as_percent_of_the_mean_size": 8.3, "mean_absolute_difference_in_changes_between_members_as_percent_of_their_mean_size": 128.6}}}]}